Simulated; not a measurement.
{"formula": "Ra2TcF8", "space_group": "C2/m", "property": "orbital make-up of the electronic states", "method": {"name": "r²SCAN, with Löwdin's projections of the states", "program": "our DFT code", "known_error": "In our tests on 61 crystals, our DFT code and VASP agreed within 0.05 eV on a centre and 1 point on a share nine times in ten, but another choice of orbitals often changes a share by 10 to 60% of itself, and typically moves a centre by 0.1 eV, or by 0.3 for an early metal's d and 0.7 for a metal's p."}, "notes": ["Our DFT code projects the states on free atoms' orbitals, made orthogonal by Löwdin's method, and our own script averages over energy, so counts and shares are approximate.", "A shell's centre is the mean energy of the middle 80% of its filled states, over all its element's atoms, and its marks are the means around their 10% and 90% points. Its count includes its share of the bonds, so a formally empty shell has one too.", "What a shell has below the lowest energy that is counted, as in the 2s bands of N, O and F, is left out, so its count can be short.", "Energies are from the valence-band top, and states are counted down to −12 eV. A shell may have gaps between its marks, so its centre is a mean and needn't be a level. Weight in a distant band can pull a mark far out, and the centre too.", "The shares of the highest filled and the lowest empty state are means over any states that are degenerate with them. Those within 0.3 eV can differ, since a flatter band nearby can outweigh that state.", "The rest of the states lies in shells that aren't named, such as most elements' outer s, or in no orbital, as between the atoms. Most metals' empty p shells aren't projected on, so their neighbours' counts and shares take in part of that weight.", "The empty d shell of Ra is projected on for the shares, and not for the counts.", "The d shell of Ra is wide enough to take in part of the neighbours' states, so its weight in the filled states can be too high.", "The values leave out spin–orbit coupling.", "The remaining notes are on the crystal's structure and ground state.", "Nearly all the compounds of Ra from which the hull is built are copies of like elements' compounds, so a missing competing phase is likelier than usual.", "r²SCAN can choose the wrong magnetic order, or give one to a crystal that really has none."], "caution": "The crystal's structure or ground state is in some doubt; see the notes after the results.", "structure": {"cell": {"a": 10.961, "b": 8.169, "c": 5.063, "beta": 109.25}, "sites": [["Ra", "4i", 0.3337, 0, 0.6411], ["Tc", "2a", 0, 0, 0], ["F", "4i", 0.1088, 0, 0.7701], ["F", "4i", 0.4114, 0, 0.1946], ["F", "8j", 0.1142, 0.166, 0.2352]], "relaxed_in": "r²SCAN", "starting_structure": "a guess, made by putting other elements into another crystal's structure, with its cell estimated from like compounds, by learned potentials and a fit to DFT's volumes"}, "values": {"filled_shells": {"Tc 4d": {"electrons_per_atom": 4.5, "centre_eV": -3.25, "lower_mark_eV": -6.1, "upper_mark_eV": 0.0}, "F 2p": {"electrons_per_atom": 5.7, "centre_eV": -3.54, "lower_mark_eV": -5.7, "upper_mark_eV": -1.9}}, "shares_within_0.3_eV_of_the_valence_band_top_percent": {"Tc 4d": 64, "F 2p": 34, "Ra 6d": 1, "the rest": 1}, "shares_within_0.3_eV_of_the_conduction_band_bottom_percent": {"Tc 4d": 82, "F 2p": 16, "Ra 6d": 1, "the rest": 1}, "shares_of_the_highest_filled_state_percent": {"Tc 4d": 63, "F 2p": 36, "the rest": 1}, "shares_of_the_lowest_empty_state_percent": {"Tc 4d": 84, "F 2p": 14, "the rest": 1}, "other_spins_edge_below_the_valence_band_top_eV": 1.5, "other_spins_edge_above_the_conduction_band_bottom_eV": 1.13, "top_and_bottom_have_opposite_spins": true}, "ground_state": {"method": "r²SCAN", "program": "our DFT code", "energy_above_hull_meV_per_atom": 0, "magnetic_order": "ferromagnetic", "kind_of_order_is_decided_in_this_method": false}, "notes_on_the_results": {"notes": ["The remaining notes are on the crystal's structure and ground state.", "The magnetic order is undecided, since the lowest states are too close to rank with confidence.", "Without a U, the gap in r²SCAN of a compound with moments on an open d shell can be several times too narrow."]}, "run_times": {"this_property": ["Our DFT code, r²SCAN single point with density of states, 2 runs (11 atoms, 96 k-points, 972-point k-mesh for the density of states, spin-polarised): 29 to 70 s each on 16 vCPUs.", "Of these, the runs added for the analysis of the shells (methods run: r²SCAN) used 19 vCPU-minutes.", "Of these, the runs added for the analysis of the band edges (methods run: r²SCAN) used 7.7 vCPU-minutes.", "A calculation may also rest on runs that weren't added for it."]}}